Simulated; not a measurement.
{"formula": "Rb5AtCl4", "space_group": "C2/m", "property": "Bader charges", "method": {"name": "r²SCAN+rVV10, with Bader's analysis of the density", "program": "our DFT code", "known_error": "In our tests on over 100 crystals, our DFT code's and VASP's mean charges of an element differed by 0.01 e in the median, and by about 0.3 e at most, in perchlorates, where our DFT code's match a calculation with all the electrons."}, "notes": ["A Bader charge is not an oxidation state: in a salt it's usually smaller, and in an alloy it also counts how the atoms share the space.", "Our own script averages the atoms' charges, and gives any maximum of the density on a bond between two like atoms of a non-metal or metalloid to those atoms.", "The values leave out spin–orbit coupling.", "The remaining notes are on the crystal's structure and ground state.", "Nearly all the compounds of At from which the hull is built are copies of like elements' compounds, so a missing competing phase is likelier than usual.", "Spin–orbit coupling, left out unless a result names it, is strong in At. In our r²SCAN tests it raised four astatides' formation energies by 0.2 eV per At atom, lowered KAtF₄'s by as much, and narrowed the astatides' gaps by up to 0.9 eV.", "The gap in r²SCAN+rVV10 is typically 20 to 30% too narrow, by our tests.", "With spin–orbit coupling a gap in r²SCAN+rVV10 is usually too narrow, so it needn't be nearer the real one than the gap without."], "values": {"mean_charges_e": {"Rb": 0.84, "At": -0.77, "Cl": -0.86}, "mean_basin_volumes_Å3": {"Rb": 29.4, "At": 63.6, "Cl": 41.0}}, "structure": {"cell": {"a": 15.712, "b": 4.763, "c": 11.67, "beta": 119.31}, "sites": [["Rb", "2a", 0, 0, 0], ["Rb", "4i", 0.2064, 0, 0.8215], ["Rb", "4i", 0.3841, 0, 0.6135], ["At", "2c", 0, 0, 0.5], ["Cl", "4i", 0.2051, 0, 0.2886], ["Cl", "4i", 0.4066, 0, 0.1017]], "relaxed_in": "r²SCAN+rVV10", "starting_structure": "a guess, made by putting other elements into another crystal's structure, with its cell estimated from like compounds, by learned potentials and a fit to DFT's volumes"}, "ground_state": {"method": "r²SCAN+rVV10", "program": "our DFT code", "energy_above_hull_meV_per_atom": 25, "magnetic_order": "none"}, "run_times": {"this_property": ["Our DFT code, r²SCAN+rVV10 single point with Bader charges (10 atoms, 108 k-points): 22 s on 16 vCPUs (Intel Xeon)."]}}